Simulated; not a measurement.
{"material": "I4₁/a ZrGeO₄(112) on P2₁/m V₂O₅(001)", "family": "junctions of semiconductors and insulators", "design": {"substrate": "V2O5", "film": "ZrGeO4", "fit": 1}, "method": "One abrupt interface between two stoichiometric slabs in vacuum, at 0 K, with the film strained to the substrate. Indices are on the axes of each space group's standard setting. Each crystal was relaxed beforehand in r²SCAN+rVV10 in VASP. The learned potential PET-MAD ranked its faces and endings, and with D3 chose the arrangement, and but for magnetic metals and some other magnets set the film's thinning and inner displacements and each slab's far face, which DFT holds as they are. r²SCAN+rVV10 in our DFT code (PAW, 480 eV, dipole correction) relaxed up to 6 Å on each side of the interface, and the same atoms of each slab alone, for up to three pairs of endings. The values are those of the pair with the highest work of separation less the cost of its two cuts, which is the potential's less what the bare slabs gain in DFT. Band edges are those of the unstrained bulk crystals in HSE06, plus any spin–orbit shift from r²SCAN in VASP, lined up by the atoms' potentials in each slab's middle, and followed to the interface along any field there.", "check_against_measurements": {"summary": "The valence offsets were compared with published measurements on 103 pairs, whatever face was measured, and the conduction offsets on 40, many of them derived from measured gaps. They were 0.91 and 0.93 eV off (root mean square). Half of the valence offsets were within 0.38 eV, but 19 missed by over 1 eV, and the worst by 3.9 eV. Sorted afterwards, those with a face that is said to be made neutral by a partly filled plane, or with a warning of a field, did no better than predicting no change, and those with a gap of over 6 eV were about 1.2 eV off. The work and the dipole are unchecked. About a fifth of the library was added after this comparison: most of its magnets, ordered alloys and semimetals, every crystal of over 24 atoms, and those with Pr, Nd or a noble gas.", "properties": {"valence offset": {"bar": "missed, with a mean error in a change of 0.92 eV, against a bar of 0.35 and 1.76 for predicting no change", "least_change_taken_as_resolved": "0.95 eV"}, "conduction offset": {"bar": "missed, with a mean error in a change of 0.70 eV, against a bar of 0.35 and 1.42 for predicting no change", "least_change_taken_as_resolved": "0.95 eV"}}}, "known_limit": "Our DFT code often warns that a k-mesh, which is shifted off Γ, lacks the crystal's symmetry. For 107 bulk crystals with that warning, the HSE06 gaps were within 0.1 eV of VASP's. Its effect on the slabs is untested.", "warnings": ["Nothing tests how far the two crystals would react in time, or whether this interface could be grown. Other faces, endings or oxygen contents can give very different values."], "caution": "Some of these results are doubtful; see the notes after them.", "substrate": {"formula": "V2O5", "space_group": "P2_1/m", "lattice_lengths_A": [6.248, 3.549, 6.996], "face": "(001)", "cells_in_the_ending": 1, "outer_planes_before_relaxing": "O, VO at 1.5 Å, O₂ at 2.2 Å, V at 2.8 Å", "on_the_relaxed_bare_face": "each element's outermost atom lies at a depth of 0.0 Å for O and 1.5 Å for V", "hse06_gap_eV": 2.83, "r2scan_rvv10_gap_without_spin_orbit_coupling_eV": 1.75, "spin_orbit_coupling_included": false, "bare_ionisation_energy_eV": 9.77, "bare_electron_affinity_eV": 6.94}, "film": {"formula": "ZrGeO4", "space_group": "I4_1/a", "lattice_lengths_A": [4.869, 4.869, 10.553], "face": "(112)", "cells_in_the_ending": 1, "outer_planes_before_relaxing": "O, O₂ at 0.4 Å, Zr₂Ge₂O at 1.1 Å, O at 1.3 Å", "on_the_relaxed_bare_face": "each element's outermost atom lies at a depth of 0.0 Å for O, 1.0 Å for Ge and 1.0 Å for Zr", "note": "The lattice lengths are the unstrained crystal's, and the bare levels the strained film's.", "hse06_gap_eV": 5.82, "r2scan_rvv10_gap_without_spin_orbit_coupling_eV": 4.63, "spin_orbit_coupling_included": true, "bare_ionisation_energy_eV": 9.13, "bare_electron_affinity_eV": 3.3}, "fit": "1 cell of ZrGeO₄(112) on 2 of V₂O₅(001), with [11-1] along [100], in 44.4 Å² and 168 atoms; the film is strained by +3.1% and −0.8% in the plane and −1.0% along its normal", "values": {"valence_offset_eV": 1.26, "conduction_offset_eV": 4.25, "work_of_separation_J_per_m2": 0.47, "shortest_distance_across_A": 1.97, "interface_dipole_eV": 0.62, "alignment": "staggered (type II), with the lower conduction edge in V₂O₅ and the higher valence edge in ZrGeO₄"}, "standard_errors": {"valence_offset_eV": 0.07, "conduction_offset_eV": 0.07, "interface_dipole_eV": 0.07}, "definitions": {"valence_offset_eV": "The film's valence edge less the substrate's.", "conduction_offset_eV": "The film's conduction edge less the substrate's.", "work_of_separation_J_per_m2": "The energy to part the interface into two relaxed slabs, with the film still strained.", "shortest_distance_across_A": "The shortest distance between an atom of the substrate and one of the film.", "interface_dipole_eV": "How far joining raises the film's levels against the substrate's, from where a common vacuum level puts them.", "standard_errors": "Rough allowances for tied endings, a field in a slab, charge in r²SCAN's bands or a semimetal's gap on the k-mesh. They aren't statistical, and leave out the method's own error."}, "search": ["the learned potential PET-MAD, with D3's dispersion, relaxed 32 placings, and has a work of separation of 0.57 J/m² for this one", "V₂O₅ ends, before relaxing and in one cell of its face, in O, VO at 1.5 Å, O₂ at 2.2 Å, V at 2.8 Å", "ZrGeO₄ ends, before relaxing and in one cell of its face, in O, O₂ at 0.4 Å, Zr₂Ge₂O at 1.1 Å, O at 1.3 Å"], "other_endings": [], "bonding": "shortest distance across 1.97 Å (Ge–O, the film's atom first); contacts within 1.17 times their covalent radii and 0.7 Å of both atoms' shortest: Ge–O 2.3 per nm² at 1.97 Å, Zr–O 2.3 per nm² at 2.23 Å", "structure": {"cell_A": [[0.0, 6.248, 0.0], [-7.098, 0.0, 0.0], [0.0, 0.0, 56.0]], "symbols": "O O V O O V O O V O O V O O O O V O O V O O V O O V O O O O V O O V O O V O O V O O O O V O O V O O V O O V O O O O V O O V O O V O O V O O O O V O O V O O V O O V O O O O O O Zr Zr Ge Ge O O O O O O O O Zr Zr Ge Ge O O O O O O O O Zr Zr Ge Ge O O O O O O O O Zr Zr Ge Ge O O O O O O O O Zr Zr Ge Ge O O O O O O O O Zr Zr Ge Ge O O O O O O O O Zr Zr Ge Ge O O O O", "substrate_atoms": 84, "positions_from_the_learned_potential_A": [[-0.88, 1.88, 7.38], [-0.89, 5.88, 8.76], [-0.89, 1.48, 8.88], [-2.66, 1.51, 9.49], [-0.89, 3.38, 9.62], [-0.89, 4.91, 10.18], [-2.66, 5.21, 10.64], [-0.89, 0.82, 11.12], [-2.67, 1.13, 11.57], [-2.66, 2.66, 12.1], [-0.89, 4.53, 12.27], [-2.66, 4.57, 12.87], [-2.66, 0.15, 13.0], [-0.89, 1.95, 14.37], [-2.66, 4.15, 14.38], [-0.89, 5.95, 15.75], [-0.89, 1.55, 15.89], [-2.66, 1.56, 16.49], [-0.89, 3.43, 16.65], [-0.89, 4.97, 17.18], [-2.66, 5.29, 17.65], [-0.89, 0.85, 18.09], [-2.66, 1.16, 18.56], [-2.66, 2.71, 19.1], [-0.89, 4.58, 19.25], [-2.66, 4.58, 19.85], [-2.66, 0.19, 19.99], [-0.89, 1.99, 21.37], [-2.66, 4.18, 21.38], [-0.9, 6.02, 22.77], [-0.89, 1.62, 22.88], [-2.67, 1.66, 23.5], [-0.89, 3.5, 23.63], [-0.9, 5.03, 24.18], [-2.67, 5.33, 24.67], [-0.9, 0.99, 25.12], [-2.67, 1.34, 25.53], [-2.67, 2.83, 26.15], [-0.91, 4.71, 26.21], [-2.6, 4.83, 26.9], [-2.64, 0.32, 27.0], [-2.43, 4.42, 28.47], [-4.43, 1.88, 7.38], [-4.44, 5.88, 8.76], [-4.43, 1.48, 8.88], [-6.21, 1.51, 9.49], [-4.44, 3.38, 9.62], [-4.44, 4.91, 10.18], [-6.21, 5.21, 10.64], [-4.44, 0.82, 11.12], [-6.21, 1.13, 11.57], [-6.21, 2.66, 12.1], [-4.44, 4.53, 12.27], [-6.21, 4.57, 12.87], [-6.21, 0.15, 13.0], [-4.44, 1.95, 14.37], [-6.21, 4.15, 14.38], [-4.44, 5.95, 15.75], [-4.44, 1.55, 15.89], [-6.21, 1.56, 16.49], [-4.44, 3.43, 16.65], [-4.44, 4.97, 17.18], [-6.21, 5.29, 17.65], [-4.44, 0.85, 18.09], [-6.21, 1.16, 18.56], [-6.21, 2.71, 19.1], [-4.44, 4.58, 19.25], [-6.21, 4.58, 19.85], [-6.21, 0.19, 19.99], [-4.44, 1.99, 21.37], [-6.21, 4.18, 21.38], [-4.43, 6.02, 22.78], [-4.44, 1.62, 22.88], [-6.21, 1.63, 23.48], [-4.44, 3.51, 23.65], [-4.43, 5.04, 24.19], [-6.21, 5.33, 24.67], [-4.43, 0.97, 25.14], [-6.22, 1.3, 25.51], [-6.2, 2.83, 26.01], [-4.4, 4.7, 26.3], [-6.18, 4.78, 26.78], [-6.25, 0.3, 26.98], [-6.35, 4.12, 28.22], [-5.34, 4.68, 48.62], [-2.66, 4.67, 48.21], [-0.78, 2.51, 48.18], [-3.89, 2.08, 47.93], [-5.93, 3.15, 47.58], [-4.12, 5.95, 47.59], [-2.37, 3.03, 47.65], [-0.47, 0.13, 46.95], [-6.09, 0.81, 47.53], [-2.16, 0.49, 46.75], [-0.19, 4.66, 46.67], [-4.51, 4.37, 46.29], [-2.07, 2.95, 45.81], [-6.3, 2.72, 45.44], [-4.39, 0.62, 45.41], [-0.33, 0.35, 45.03], [-2.47, 1.24, 44.68], [-0.64, 4.22, 44.66], [-5.87, 1.22, 44.67], [-4.17, 4.38, 44.58], [-2.6, 5.21, 44.43], [-5.76, 4.85, 43.89], [-3.86, 2.78, 43.88], [-0.99, 2.48, 43.51], [-5.62, 1.09, 42.94], [-2.79, 0.84, 42.58], [-0.86, 5.01, 42.53], [-3.98, 4.67, 42.01], [-5.97, 5.57, 41.79], [-4.2, 2.43, 41.8], [-2.42, 5.52, 41.83], [-0.65, 2.48, 41.77], [-6.19, 3.33, 41.59], [-2.21, 2.99, 41.06], [-0.29, 0.91, 41.02], [-4.55, 0.66, 40.65], [-2.07, 5.47, 40.09], [-6.34, 5.22, 39.72], [-4.41, 3.15, 39.68], [-0.43, 2.81, 39.15], [-2.42, 3.71, 38.94], [-0.65, 0.56, 38.95], [-5.97, 3.65, 38.97], [-4.2, 0.61, 38.92], [-2.64, 1.46, 38.74], [-5.76, 1.13, 38.21], [-3.84, 5.3, 38.17], [-1.0, 5.05, 37.8], [-5.62, 3.61, 37.23], [-2.79, 3.36, 36.87], [-0.86, 1.28, 36.82], [-3.98, 0.94, 36.3], [-5.97, 1.84, 36.08], [-4.2, 4.95, 36.1], [-2.42, 1.79, 36.12], [-0.65, 5.0, 36.06], [-6.19, 5.85, 35.88], [-2.21, 5.51, 35.35], [-0.29, 3.43, 35.31], [-4.55, 3.18, 34.95], [-2.08, 1.74, 34.39], [-6.34, 1.51, 34.04], [-4.41, 5.68, 34.01], [-0.46, 5.32, 33.48], [-2.43, 6.22, 33.17], [-0.67, 3.07, 33.22], [-6.0, 6.17, 33.35], [-4.22, 3.13, 33.21], [-2.67, 3.98, 33.0], [-5.76, 3.67, 32.5], [-3.85, 1.56, 32.48], [-1.02, 1.34, 32.11], [-5.66, 6.19, 31.63], [-2.82, 5.8, 31.11], [-0.87, 3.85, 31.12], [-4.11, 3.48, 30.43], [-6.02, 4.54, 30.38], [-4.27, 1.18, 30.41], [-2.47, 4.14, 30.4], [-0.67, 1.3, 30.32], [-6.22, 2.18, 30.1], [-2.22, 2.03, 29.78], [-0.43, 5.94, 29.7], [-4.79, 5.92, 29.32]], "relaxed_positions_A": [[-0.88, 1.88, 7.38], [-0.89, 5.88, 8.76], [-0.89, 1.48, 8.88], [-2.66, 1.51, 9.49], [-0.89, 3.38, 9.62], [-0.89, 4.91, 10.18], [-2.66, 5.21, 10.64], [-0.89, 0.82, 11.12], [-2.67, 1.13, 11.57], [-2.66, 2.66, 12.1], [-0.89, 4.53, 12.27], [-2.66, 4.57, 12.87], [-2.66, 0.15, 13.0], [-0.89, 1.95, 14.37], [-2.66, 4.15, 14.38], [-0.89, 5.95, 15.75], [-0.89, 1.55, 15.89], [-2.66, 1.56, 16.49], [-0.89, 3.43, 16.65], [-0.89, 4.97, 17.18], [-2.66, 5.29, 17.65], [-0.89, 0.85, 18.09], [-2.66, 1.16, 18.56], [-2.66, 2.71, 19.1], [-0.89, 4.58, 19.25], [-2.66, 4.58, 19.85], [-2.66, 0.19, 19.99], [-0.89, 1.99, 21.37], [-2.66, 4.18, 21.38], [-0.9, 6.02, 22.77], [-0.89, 1.63, 22.88], [-2.67, 1.65, 23.5], [-0.88, 3.5, 23.63], [-0.9, 5.03, 24.18], [-2.66, 5.33, 24.68], [-0.9, 0.96, 25.1], [-2.66, 1.31, 25.55], [-2.66, 2.81, 26.17], [-0.9, 4.68, 26.2], [-2.61, 4.78, 26.9], [-2.63, 0.3, 27.0], [-2.44, 4.41, 28.48], [-4.43, 1.88, 7.38], [-4.44, 5.88, 8.76], [-4.43, 1.48, 8.88], [-6.21, 1.51, 9.49], [-4.44, 3.38, 9.62], [-4.44, 4.91, 10.18], [-6.21, 5.21, 10.64], [-4.44, 0.82, 11.12], [-6.21, 1.13, 11.57], [-6.21, 2.66, 12.1], [-4.44, 4.53, 12.27], [-6.21, 4.57, 12.87], [-6.21, 0.15, 13.0], [-4.44, 1.95, 14.37], [-6.21, 4.15, 14.38], [-4.44, 5.95, 15.75], [-4.44, 1.55, 15.89], [-6.21, 1.56, 16.49], [-4.44, 3.43, 16.65], [-4.44, 4.97, 17.18], [-6.21, 5.29, 17.65], [-4.44, 0.85, 18.09], [-6.21, 1.16, 18.56], [-6.21, 2.71, 19.1], [-4.44, 4.58, 19.25], [-6.21, 4.58, 19.85], [-6.21, 0.19, 19.99], [-4.44, 1.99, 21.37], [-6.21, 4.18, 21.38], [-4.42, 6.01, 22.77], [-4.44, 1.64, 22.88], [-6.21, 1.62, 23.48], [-4.44, 3.51, 23.64], [-4.42, 5.05, 24.18], [-6.2, 5.35, 24.67], [-4.42, 0.94, 25.12], [-6.21, 1.26, 25.54], [-6.2, 2.81, 26.03], [-4.41, 4.68, 26.31], [-6.19, 4.72, 26.79], [-6.26, 0.29, 26.98], [-6.38, 4.09, 28.24], [-5.33, 4.67, 48.61], [-2.65, 4.65, 48.2], [-0.77, 2.5, 48.17], [-3.89, 2.07, 47.92], [-5.92, 3.13, 47.57], [-4.11, 5.94, 47.58], [-2.37, 3.02, 47.64], [-0.46, 0.11, 46.94], [-6.08, 0.8, 47.52], [-2.16, 0.48, 46.74], [-0.19, 4.65, 46.66], [-4.5, 4.35, 46.28], [-2.06, 2.94, 45.8], [-6.29, 2.71, 45.43], [-4.38, 0.61, 45.4], [-0.32, 0.34, 45.02], [-2.46, 1.22, 44.67], [-0.64, 4.2, 44.65], [-5.86, 1.2, 44.66], [-4.16, 4.37, 44.57], [-2.59, 5.2, 44.42], [-5.75, 4.83, 43.88], [-3.85, 2.76, 43.86], [-0.98, 2.47, 43.5], [-5.61, 1.08, 42.93], [-2.78, 0.83, 42.57], [-0.86, 5.0, 42.52], [-3.97, 4.66, 41.99], [-5.96, 5.56, 41.78], [-4.19, 2.42, 41.79], [-2.42, 5.51, 41.82], [-0.64, 2.47, 41.76], [-6.18, 3.32, 41.58], [-2.2, 2.98, 41.05], [-0.28, 0.9, 41.01], [-4.55, 0.65, 40.64], [-2.07, 5.46, 40.08], [-6.33, 5.21, 39.71], [-4.4, 3.13, 39.67], [-0.43, 2.8, 39.14], [-2.42, 3.69, 38.93], [-0.65, 0.55, 38.94], [-5.96, 3.64, 38.96], [-4.19, 0.6, 38.91], [-2.63, 1.45, 38.73], [-5.75, 1.11, 38.2], [-3.83, 5.28, 38.16], [-1.0, 5.03, 37.79], [-5.61, 3.59, 37.22], [-2.78, 3.34, 36.86], [-0.86, 1.27, 36.81], [-3.97, 0.93, 36.28], [-5.96, 1.83, 36.07], [-4.19, 4.93, 36.08], [-2.42, 1.78, 36.11], [-0.64, 4.98, 36.05], [-6.18, 5.83, 35.87], [-2.2, 5.5, 35.34], [-0.28, 3.42, 35.3], [-4.55, 3.17, 34.93], [-2.07, 1.74, 34.37], [-6.33, 1.5, 34.03], [-4.41, 5.66, 33.99], [-0.46, 5.31, 33.46], [-2.43, 6.22, 33.17], [-0.66, 3.06, 33.22], [-5.99, 6.15, 33.33], [-4.22, 3.11, 33.2], [-2.67, 3.96, 32.95], [-5.76, 3.65, 32.49], [-3.85, 1.55, 32.46], [-1.02, 1.33, 32.09], [-5.66, 6.18, 31.62], [-2.82, 5.8, 31.1], [-0.87, 3.84, 31.09], [-4.12, 3.47, 30.41], [-6.02, 4.53, 30.39], [-4.27, 1.18, 30.4], [-2.49, 4.15, 30.43], [-0.68, 1.3, 30.31], [-6.22, 2.16, 30.07], [-2.24, 2.0, 29.76], [-0.42, 5.94, 29.68], [-4.8, 5.9, 29.28]], "largest_force_eV_per_A": 0.059}, "notes_on_the_results": {"warnings": ["The slab of ZrGeO₄ carries a field, by which its levels are put 0.47 eV higher at the interface than in its middle. The values are less sure for that.", "The joined cell has next to no gap in r²SCAN, so the offsets depend on how the states there are filled."]}, "run_times": ["structure search with the learned potential PET-MAD and D3 (168 atoms): 565 s on 16 vCPUs (AMD EPYC).", "r²SCAN+rVV10 potentials and edges of a bulk crystal in our DFT code, 2 runs (12 to 14 atoms): 6 s each on 16 vCPUs (AMD EPYC).", "HSE06 band edges of a bulk crystal in our DFT code, 2 runs (12 to 14 atoms): 11 to 14 s each on 16 vCPUs (AMD EPYC).", "r²SCAN+rVV10 relaxation of a slab in our DFT code, 3 runs (84 to 168 atoms): 60 to 675 s each on 16 vCPUs (AMD EPYC, Intel Xeon).", "r²SCAN+rVV10 single point of a slab in our DFT code, 3 runs (84 to 168 atoms): 60 to 359 s each on 16 vCPUs (AMD EPYC, Intel Xeon)."]}